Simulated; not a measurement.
{"reaction": "RuO4 + H2O → RuO3(OH)2", "what": "Addition in the gas: the H–OH bond of H2O adds across Ru=O, with OH going to Ru.", "about": "One reaction of two uncharged molecules in the gas. The first is a precursor for atomic layer or chemical vapour deposition, a fragment of one or the product of its earlier exchanges, and the other a co-reactant, etchant, by-product or radical that it may meet. Such reactions run where doses overlap, and are only analogues of those on a surface. The reaction was listed by rule, so the same pair may react faster in another way, and its molecules may never have been made. Each is taken as a monomer, though some, such as BH3 and many of Al's, dimerise. Formulas show which atoms are joined, and no multiple bonds.", "method": {"program": "PySCF 2.15.1, in Gaussian basis sets with density fitting. Elements beyond Kr have scalar-relativistic core potentials, and lighter ones no relativity.", "search": "The learned potential OrbMol-v2 searched each molecule's shapes, conformers and spins. It sought the path from random guesses with the bonds half made, and by drawing the free molecules together, and followed each saddle down on both sides. Isomers of one complex are taken to interconvert freely.", "structures": "The lowest few forms of each molecule and the lowest path's saddles were relaxed in ωB97X-D3(BJ), in def2-TZVP with def2-SVP on C and H. So were that path's intermediates, and the reactants' complex and the deepest one where the potential binds them by over 34 kJ/mol, in one whole spin. That functional also gave the harmonic vibrations (by finite differences), the dipoles, the Mayer bond orders and the Hirshfeld charges, whose free atoms are spherical, spin-restricted Hartree–Fock ones.", "energies": "Single points on those structures in def2-TZVPD, with no counterpoise correction. ωB97M-V is the main method, and each molecule has the spin that is lowest in it. Open shells are unrestricted, and so is a singlet saddle, pair's complex or molecule with a partly filled d shell, where ωB97X-D3(BJ) finds that lower. Those states were tested for stability only in that functional, from which the others start. The d⁰ molecules of Cr, Ru and Os were tested too, unless a doubt says otherwise, but are taken as open shells only where all four functionals prefer that by 8 kJ/mol or more, since exact exchange favours it. Other singlet molecules are restricted and untested. r²SCAN has no exact exchange, and usually puts barriers too low. Spin–orbit coupling is left out, but for the levels of free O, OH and halogen atoms, which are from separate first-order PBE0 runs in our DFT code.", "CCSD(T)": "On restricted Hartree–Fock orbitals with a frozen core, in def2-TZVPP, plus MP2's change on going to def2-QZVPP. It isn't extrapolated to a complete basis. Transition metals' outer s and p shells, and the d shells of Ga to Br and In to I, are correlated in these valence bases with no counterpoise correction, which overbinds their saddles and complexes (by up to 26 kJ/mol, or 39%, in a few tests in MP2).", "thermal_terms": "Ideal gases at 1 bar, of rigid rotors with unscaled harmonic vibrations, each in one conformer. The entropy of modes under about 100 cm⁻¹ is damped by Grimme's formula. All the methods share these terms.", "rates": "Transition-state theory from the free reactants over each saddle, with Eckart's tunnelling. That is in series with their meeting, as hard spheres 5 Å across, and with the products' parting, by detailed balance with such a meeting (or for a single product, with its falling apart at kT/h). They're forward rates, in the limit of high pressure, with any complex in a steady state. An error of 10 kJ/mol changes one eightfold at 300 °C. The shared entropies' error can be tenfold too, and isn't in the spread."}, "known_errors": ["Against measurements on small molecules, ωB97M-V missed three of our five marks. Its reaction enthalpies are off by 7 kJ/mol on average (8%) in 27 cases with no transition metal, which passed, and by 20 (24%) in 14 with one, which missed. Its 16 rates of abstraction are off threefold on average, which passed. Its 12 other rates are off twentyfold, and their changes between like cases by 106%, which missed. The worst are its only two of transition metals: Ti(NMe2)4 with NH3 is ten million times too slow, for no known reason, and Fe(CO)4 with H2, which changes spin, 20,000 times too fast. Its 20 activation energies are off by 7 kJ/mol (42%), which missed. In that order CCSD(T), which lacks that Ti case, is off by 6%, 16%, elevenfold, eightfold and 21%. Four more cases have no calculated rate. Nearly all the rates are of silanes and germanes, and none is of Mo, W, Ru, Rh or Ir, nor of an exchange between centres, a silylation, an addition to an oxo or a transfer of O.", "In 47 random cases with a rate, most of them small, a separate search from other random starts gave one over ten times higher in 1 (2%), by 300,000 times, and over ten times lower in 2.", "DFT refines only the potential's lowest saddle for a stage, unless that fails. "], "molecules": {"RuO4": {"spin": "singlet", "charges_e": ["Ru +1.07"], "dipole_D": 0.0, "symmetry_number": 12}, "H2O": {"spin": "singlet", "reacting_bonds": ["H–O 0.96 Å, order 1.00"], "dipole_D": 2.05, "symmetry_number": 2}, "RuO3(OH)2": {"spin": "singlet", "reacting_bonds": ["Ru–O 1.94 Å, order 0.90", "H–O 0.97 Å, order 0.94"], "charges_e": ["Ru +1.05"], "dipole_D": 1.72, "symmetry_number": 1}}, "the_parted_bond_in_the_product": "H–O 1.95 Å, order 0.00", "reaction_enthalpy_at_298_K_kJ_mol": {"ωB97M-V": 104.1, "PW6B95-D3(BJ)": 100.5, "PBE0-D3(BJ)": 99.8, "r²SCAN-D4": 83.8, "CCSD(T)": 105.3, "range": "21.5 kJ/mol, 22% of their mean size", "signs": "agree"}, "of_which_zero_point_kJ_mol": 11.2, "reaction_entropy_at_298_K_J_mol_K": -132.7, "ωB97M-V_reaction_free_energy_at_1_bar_kJ_mol": {"100 °C": 153.9, "200 °C": 167.5, "300 °C": 181.0, "400 °C": 194.3}, "paths": [{"whole_spin": "singlet", "tries": 192, "path": "The lowest found. A lower one may exist.", "stages": [{"saddle_between": "the reactants' complex and the product, by descents in DFT", "imaginary_mode_cm-1": "1093i", "enthalpy_over_the_free_reactants_at_298_K_kJ_mol": {"ωB97M-V": 130.9, "PW6B95-D3(BJ)": 128.9, "PBE0-D3(BJ)": 123.0, "r²SCAN-D4": 106.8, "CCSD(T)": 125.3, "range": "24.1 kJ/mol, 20% of their mean size", "signs": "agree"}, "of_which_zero_point_kJ_mol": 0.6, "entropy_at_298_K_J_mol_K": -133.9, "parting": ["H–O 1.33 Å, order 0.34"], "forming": ["Ru–O 2.16 Å, order 0.64", "H–O 1.12 Å, order 0.61"], "charge_on_the_first_reactants_atoms_e": 0.07, "structure_Å": "Ru 0.00 0.00 0.00; O -0.60 0.33 1.51; O -1.65 -0.01 -0.73; O 1.05 1.23 -0.33; O 0.77 -1.45 0.14; O 0.07 -0.36 -2.13; H 0.53 0.35 -2.61; H -1.18 -0.16 -1.74"}]}], "rates": {"°C": [100, 200, 300, 400], "log10_rate_constant_cm3_per_molecule_and_s": {"ωB97M-V": [-31.4, -27.5, -24.8, -23.0], "PW6B95-D3(BJ)": [-31.1, -27.2, -24.7, -22.8], "PBE0-D3(BJ)": [-30.3, -26.6, -24.1, -22.4], "r²SCAN-D4": [-28.0, -24.8, -22.7, -21.1], "CCSD(T)": [-30.6, -26.9, -24.3, -22.6], "range": [3.4, 2.7, 2.1, 1.9]}, "ωB97M-V_log10_chance_per_collision": [-22.1, -18.2, -15.7, -13.8], "ωB97M-V_limited_at_300_°C_by": "a saddle", "ωB97M-V_tunnelling_factor_at_the_highest_saddle": [2.2, 1.6, 1.4, 1.3]}, "doubts": ["A single product has to lose its energy in collisions, so at a reactor's low pressure the rate can be far lower, or the product may fall apart in another way.", "Some of these results are doubtful; see the notes after them."], "notes_on_the_results": {"doubts": ["In ωB97X-D3(BJ) RuO3(OH)2 has a singlet form at least 90 kJ/mol lower, in which a new O–O bond has formed, so it may not last.", "RuO3(OH)2 also has an open-shell singlet, whose energy over the closed shell in kJ/mol is -13 in ωB97M-V, +4 in PW6B95-D3(BJ), +4 in PBE0-D3(BJ), +32 in r²SCAN-D4. Exact exchange favours such states, and the functionals don't all clearly prefer it, so every method's values are for the closed shell."]}, "run_times": ["search over shapes, conformers and spins, with the learned potential OrbMol-v2, 3 runs (3 to 8 atoms): 13 to 57 s each on 4 vCPUs (AMD EPYC, Intel Xeon).", "ωB97X-D3(BJ) relaxations and vibrations, and single points in four functionals, in PySCF, 5 runs (5 to 8 atoms): 175 to 6,169 s each on 8 vCPUs (AMD EPYC, Intel Xeon).", "ωB97X-D3(BJ) relaxations and vibrations, and single points in four functionals, in PySCF (3 atoms): 18 s on 4 vCPUs (AMD EPYC).", "search for a reaction's path, with the learned potential OrbMol-v2, 2 runs (8 atoms): 206 to 264 s each on 16 vCPUs (AMD EPYC).", "ωB97X-D3(BJ) saddle search and vibrations, and single points in four functionals, in PySCF (8 atoms): 994 s on 8 vCPUs (AMD EPYC).", "CCSD(T) in a triple-zeta basis, and MP2 in that and a quadruple-zeta one, in PySCF, 3 runs (5 to 8 atoms): 329 to 1,032 s each on 8 vCPUs (AMD EPYC).", "CCSD(T) in a triple-zeta basis, and MP2 in that and a quadruple-zeta one, in PySCF (3 atoms): 5 s on 4 vCPUs (AMD EPYC)."]}